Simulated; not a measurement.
{"series": "Nb at the Σ11 (113)[1-10] symmetric tilt boundary of fcc metals", "what_changes": "the host", "about": "These values are gathered from the members' own records, and the series may have further members that aren't given here. A pair of members is compared in the methods that have both. The methods disagree on it if two put it in opposite orders, each by more than any stated margin, and it's otherwise too close to tell if one is within that margin. Signs are counted likewise. A percentage is null where the mean size is within the margin. Agreement between methods doesn't show that they're right.", "quantities": [{"quantity": "segregation energy, in eV: the guest's lowest form at the boundary less its lowest in the bulk, so negative where it's bound", "methods_and_checks": ["r²SCAN relaxations, from a learned potential's search, with the other methods as single points on those structures, scaled to their own lattices. They're at 0 K, with one guest in a small periodic cell. In our tests on 14 cases in metals, twice the area moved the lowest segregation energy by 0.04 eV on average (6% of the mean size, and at most 0.20 eV), and the change in the work of separation by 0.05 eV on average (5% of the mean size, and at most 0.39 eV). Harder searches on other potentials found a form over 0.05 eV lower, in the bulk or at the boundary, in none of 40 random cases, and on the faces in 1 of 40. This sort missed its lab check, of segregation energies in metals. Differences between guests' enthalpies in one metal were off by 0.43 eV, or 139% of their measured size. The median of three of our higher-energy boundaries stood for a polycrystal. Ours is the lowest site's energy at 0 K, while a measurement is made hot, and averages over many sites."], "members": [{"member": "Cu", "r²SCAN": -0.31, "PBEsol": -0.31, "RPBE": -0.23}, {"member": "Rh", "r²SCAN": -0.05, "PBEsol": -0.06, "RPBE": -0.04}, {"member": "Ir", "r²SCAN": -0.09, "PBEsol": -0.12, "RPBE": -0.09}], "agreement": {"margin": 0.05, "all methods": {"on_each_member's_sign": {"agree": 2, "disagree": 0, "too_close_to_tell": 1}, "on_each_pair's_order": {"agree": 2, "disagree": 0, "too_close_to_tell": 1}}, "PBEsol against r²SCAN": {"on_each_member's_sign": {"agree": 2, "disagree": 0, "too_close_to_tell": 1}, "on_each_pair's_order": {"agree": 2, "disagree": 0, "too_close_to_tell": 1}, "mean_difference": -0.0133, "mean_absolute_difference_as_percent_of_the_mean_size": 8.9, "mean_absolute_difference_in_changes_between_members_as_percent_of_their_mean_size": 11.5}, "RPBE against r²SCAN": {"on_each_member's_sign": {"agree": 2, "disagree": 0, "too_close_to_tell": 1}, "on_each_pair's_order": {"agree": 2, "disagree": 0, "too_close_to_tell": 1}, "mean_difference": 0.03, "mean_absolute_difference_as_percent_of_the_mean_size": 20.0, "mean_absolute_difference_in_changes_between_members_as_percent_of_their_mean_size": 30.8}}}, {"quantity": "change in the ideal work of separation, in eV for each guest, when the boundary is parted into two free faces, with the guest in its lowest form on or just under either face", "methods_and_checks": ["r²SCAN relaxations, from a learned potential's search, with the other methods as single points on those structures, scaled to their own lattices. They're at 0 K, with one guest in a small periodic cell. In our tests on 14 cases in metals, twice the area moved the lowest segregation energy by 0.04 eV on average (6% of the mean size, and at most 0.20 eV), and the change in the work of separation by 0.05 eV on average (5% of the mean size, and at most 0.39 eV). Harder searches on other potentials found a form over 0.05 eV lower, in the bulk or at the boundary, in none of 40 random cases, and on the faces in 1 of 40. This sort passed its lab check, of the sign of a guest's effect on cohesion in metals. Most of those measurements are loose, and the size of the change is unchecked."], "members": [{"member": "Cu", "r²SCAN": 0.01, "PBEsol": 0.03, "RPBE": -0.04}, {"member": "Rh", "r²SCAN": -0.02, "PBEsol": -0.03, "RPBE": -0.04}, {"member": "Ir", "r²SCAN": 0.07, "PBEsol": 0.08, "RPBE": 0.06}], "agreement": {"margin": 0.05, "all methods": {"on_each_member's_sign": {"agree": 1, "disagree": 0, "too_close_to_tell": 2}, "on_each_pair's_order": {"agree": 1, "disagree": 0, "too_close_to_tell": 2}}, "PBEsol against r²SCAN": {"on_each_member's_sign": {"agree": 1, "disagree": 0, "too_close_to_tell": 2}, "on_each_pair's_order": {"agree": 1, "disagree": 0, "too_close_to_tell": 2}, "mean_difference": 0.00667, "mean_absolute_difference_as_percent_of_the_mean_size": null, "mean_absolute_difference_in_changes_between_members_as_percent_of_their_mean_size": 33.3}, "RPBE against r²SCAN": {"on_each_member's_sign": {"agree": 1, "disagree": 0, "too_close_to_tell": 2}, "on_each_pair's_order": {"agree": 2, "disagree": 0, "too_close_to_tell": 1}, "mean_difference": -0.0267, "mean_absolute_difference_as_percent_of_the_mean_size": null, "mean_absolute_difference_in_changes_between_members_as_percent_of_their_mean_size": 44.4}}}]}